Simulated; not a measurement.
{"material": "Im-3m W(110) on F-43m GaSb(110)", "family": "metals on semiconductors and insulators", "design": {"substrate": "GaSb", "film": "W", "fit": 1}, "method": "One abrupt interface between two stoichiometric slabs in vacuum, at 0 K, with the film strained to the substrate. Indices are on the axes of each space group's standard setting. Each crystal was relaxed beforehand in r²SCAN+rVV10 in VASP. The learned potential PET-MAD ranked its faces and endings, and with D3 chose the arrangement, and but for magnetic metals and some other magnets set the film's thinning and inner displacements and each slab's far face, which DFT holds as they are. r²SCAN+rVV10 in our DFT code (PAW, 480 eV, dipole correction) relaxed up to 6 Å on each side of the interface, and the same atoms of each slab alone, for up to three pairs of endings. The values are those of the pair with the highest work of separation less the cost of its two cuts, which is the potential's less what the bare slabs gain in DFT. Band edges are those of the unstrained bulk crystals in HSE06, plus any spin–orbit shift from r²SCAN in VASP, lined up by the atoms' potentials in each slab's middle, and followed to the interface along any field there.", "check_against_measurements": {"summary": "The barriers were compared with published measurements on 249 pairs, whatever face was measured and with a pair's two barriers related by its measured gap, and were 0.45 eV off for electrons and 0.53 for holes (root mean square), with the largest misses on wide gaps. Their differences between two substrates under one metal beat predicting none, though for electrons only narrowly without the gaps of over 5 eV, but those between two metals on one substrate didn't: they were 0.44 eV off against 0.38, though 70% of those measured at 0.2 eV or more had the right sign. The works were compared with those of 62 pairs, mostly from liquid drops on ceramics or glass and then raised by 28% (the median by which the solid metals' calculated surface energies exceed their liquids' measured surface tensions), and were 0.76 J/m² too high on average, most of all on nitrides, SiC and diamond, and their differences were worse than predicting none (1.04 against 0.54 J/m²). The dipole is unchecked. Where two metals' barriers were calculated to differ by 0.65 eV or more, the measured difference was typically a third of that, so a ranking of metals is the calculation's, and may not hold in real contacts. The 25 electron barriers that were calculated at 0.6 eV or less, with 1.5 eV or more for holes, were 0.5 eV too low on average. About a fifth of the library was added after this comparison: most of its magnets, ordered alloys and semimetals, every crystal of over 24 atoms, and those with Pr, Nd or a noble gas. Eleven electron barriers with those metals, seven of them Cr's, were then 0.77 eV off, or 0.43 without Cr on BN, which was 2.2 eV too low. Three more were stopped unfinished.", "properties": {"electron barrier": {"bar": "missed, with an error in a change of substrate of 0.63 eV, against a bar of 0.40 and 1.31 for predicting no change", "least_change_taken_as_resolved": "0.65 eV"}, "hole barrier": {"bar": "missed, with an error in a change of substrate of 0.80 eV, against a bar of 0.40 and 1.71 for predicting no change", "least_change_taken_as_resolved": "0.8 eV"}}, "failed": {"a barrier's change between two metals on one substrate": "an error of 0.44 eV, against a bar of 0.40 and 0.38 for predicting no change", "work of separation": "an error in a change of 1.04 J/m², against a bar of 0.45 and 0.54 for predicting no change"}}, "warnings": ["Nothing tests how far the two crystals would react in time, or whether this interface could be grown. Other faces, endings or oxygen contents can give very different values."], "caution": "Some of these results are doubtful; see the notes after them.", "substrate": {"formula": "GaSb", "space_group": "F-43m", "lattice_lengths_A": [6.11, 6.11, 6.11], "face": "(110)", "cells_in_the_ending": 1, "outer_planes_before_relaxing": "GaSb, GaSb at 2.2 Å", "on_the_relaxed_bare_face": "each element's outermost atom lies at a depth of 0.0 Å for Sb and 0.8 Å for Ga", "hse06_gap_eV": 0.61, "r2scan_rvv10_gap_without_spin_orbit_coupling_eV": 0.49, "spin_orbit_coupling_included": true, "bare_ionisation_energy_eV": 4.56, "bare_electron_affinity_eV": 3.95}, "film": {"formula": "W", "space_group": "Im-3m", "lattice_lengths_A": [3.159, 3.159, 3.159], "face": "(110)", "cells_in_the_ending": 1, "outer_planes_before_relaxing": "W, W at 2.2 Å", "note": "The lattice lengths are the unstrained crystal's, and the bare levels the strained film's.", "bare_work_function_eV": 5.16}, "fit": "4 cells of W(110) on 1 of GaSb(110), with [1-10] along [1-10], in 26.4 Å² and 46 atoms; the film is strained by −3.3% and −3.3% in the plane and +2.7% along its normal", "values": {"electron_barrier_eV": 0.19, "hole_barrier_eV": 0.42, "work_of_separation_J_per_m2": 2.42, "shortest_distance_across_A": 2.56, "interface_dipole_eV": 1.02}, "standard_errors": {"electron_barrier_eV": 0.2, "hole_barrier_eV": 0.2, "interface_dipole_eV": 0.2}, "definitions": {"electron_barrier_eV": "The substrate's conduction edge less the Fermi level.", "hole_barrier_eV": "The Fermi level less the substrate's valence edge.", "work_of_separation_J_per_m2": "The energy to part the interface into two relaxed slabs, with the film still strained.", "shortest_distance_across_A": "The shortest distance between an atom of the substrate and one of the film.", "interface_dipole_eV": "How far joining raises the film's levels against the substrate's, from where a common vacuum level puts them.", "standard_errors": "Rough allowances for tied endings, a field in a slab, charge in r²SCAN's bands or a semimetal's gap on the k-mesh. They aren't statistical, and leave out the method's own error."}, "search": ["the learned potential PET-MAD, with D3's dispersion, relaxed 32 placings, and has a work of separation of 2.55 J/m² for this one", "GaSb ends, before relaxing and in one cell of its face, in GaSb, GaSb at 2.2 Å"], "other_endings": [], "bonding": "shortest distance across 2.56 Å (W–Ga, the film's atom first); contacts within 1.17 times their covalent radii and 0.7 Å of both atoms' shortest: W–Ga 15.2 per nm² at 2.56–3.01 Å, W–Sb 15.2 per nm² at 2.69–3.13 Å", "structure": {"cell_A": [[4.32, 0.0, 0.0], [0.0, 6.11, 0.0], [0.0, 0.0, 50.4]], "symbols": "Ga Sb Ga Sb Ga Sb Ga Sb Ga Sb Ga Sb Ga Sb Ga Sb Ga Sb Ga Sb Ga Sb W W W W W W W W W W W W W W W W W W W W W W W W", "substrate_atoms": 22, "positions_from_the_learned_potential_A": [[4.31, 0.46, 8.19], [2.15, 1.74, 7.41], [2.16, 3.03, 9.75], [0.0, 4.57, 9.88], [0.0, 0.01, 12.02], [2.16, 1.55, 11.98], [2.16, 3.05, 14.17], [0.0, 4.58, 14.17], [0.0, 0.0, 16.33], [2.16, 1.53, 16.33], [2.16, 3.05, 18.49], [0.0, 4.58, 18.49], [0.0, 0.0, 20.65], [2.16, 1.53, 20.65], [2.16, 3.05, 22.81], [0.0, 4.58, 22.81], [4.31, 0.01, 24.95], [2.15, 1.52, 24.96], [2.15, 3.08, 27.06], [4.31, 4.59, 27.12], [4.32, 5.67, 29.51], [2.15, 1.6, 29.34], [4.3, 5.97, 42.99], [4.3, 4.45, 40.77], [4.3, 5.98, 38.49], [4.3, 4.45, 36.2], [4.3, 5.98, 33.89], [4.3, 4.43, 31.72], [2.14, 1.39, 42.99], [2.14, 5.98, 40.77], [2.14, 1.39, 38.49], [2.14, 5.98, 36.19], [2.14, 1.38, 33.88], [2.14, 5.93, 31.59], [4.3, 2.92, 42.99], [4.3, 1.39, 40.77], [4.3, 2.92, 38.49], [4.3, 1.39, 36.19], [4.3, 2.9, 33.93], [4.3, 1.42, 31.53], [2.14, 4.44, 42.99], [2.14, 2.92, 40.77], [2.14, 4.45, 38.49], [2.14, 2.92, 36.2], [2.14, 4.46, 33.94], [2.14, 2.95, 31.7]], "relaxed_positions_A": [[4.31, 0.46, 8.19], [2.15, 1.74, 7.41], [2.16, 3.03, 9.75], [0.0, 4.57, 9.88], [0.0, 0.01, 12.02], [2.16, 1.55, 11.98], [2.16, 3.05, 14.17], [0.0, 4.58, 14.17], [0.0, 0.0, 16.33], [2.16, 1.53, 16.33], [2.16, 3.05, 18.49], [0.0, 4.58, 18.49], [0.0, 0.0, 20.65], [2.16, 1.53, 20.65], [2.16, 3.05, 22.81], [0.0, 4.58, 22.81], [4.32, -0.01, 24.97], [2.16, 1.51, 24.95], [2.15, 3.07, 27.07], [4.31, 4.59, 27.16], [4.31, 5.74, 29.53], [2.15, 1.62, 29.34], [4.3, 5.97, 43.01], [4.3, 4.45, 40.79], [4.3, 5.98, 38.51], [4.3, 4.45, 36.23], [4.3, 5.98, 33.91], [4.3, 4.42, 31.72], [2.14, 1.39, 43.01], [2.14, 5.97, 40.79], [2.14, 1.39, 38.51], [2.14, 5.98, 36.22], [2.14, 1.39, 33.92], [2.14, 5.92, 31.61], [4.3, 2.92, 43.01], [4.3, 1.39, 40.79], [4.3, 2.92, 38.51], [4.3, 1.39, 36.22], [4.3, 2.91, 33.95], [4.3, 1.44, 31.6], [2.14, 4.44, 43.01], [2.14, 2.92, 40.79], [2.14, 4.45, 38.51], [2.14, 2.92, 36.23], [2.14, 4.46, 33.96], [2.14, 2.93, 31.69]], "largest_force_eV_per_A": 0.036}, "notes_on_the_results": {"known_limit": "Against measurements of liquid metals on crystals with a gap, this method's works of separation did worse than predicting no change. They are those of ideal, clean faces, and can be many times the measured ones, above all on diamond, SiC and nitrides. Our DFT code often warns that a k-mesh, which is shifted off Γ, lacks the crystal's symmetry. For 107 bulk crystals with that warning, the HSE06 gaps were within 0.1 eV of VASP's. Its effect on the slabs is untested. ", "warnings": ["The Fermi level has reached r²SCAN's own conduction band, whose carriers hold it back, so the barriers are less sure. The edges are read just behind the relaxed atoms."]}, "run_times": ["structure search with the learned potential PET-MAD and D3 (46 atoms): 142 s on 16 vCPUs (AMD EPYC).", "r²SCAN+rVV10 potentials and edges of a bulk crystal in our DFT code (2 atoms): 4 s on 16 vCPUs (AMD EPYC).", "HSE06 band edges of a bulk crystal in our DFT code (2 atoms): 8 s on 16 vCPUs (AMD EPYC).", "r²SCAN+rVV10 relaxation of a slab in our DFT code, 3 runs (22 to 46 atoms): 27 to 128 s each on 16 vCPUs (AMD EPYC).", "r²SCAN+rVV10 single point of a slab in our DFT code, 3 runs (22 to 46 atoms): 20 to 73 s each on 16 vCPUs (AMD EPYC)."]}